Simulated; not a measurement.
{"formula": "Tl4UO5", "space_group": "I4/m", "property": "effective masses", "method": {"name": "r²SCAN without spin–orbit coupling or phonons, as the bare bands' conductivity masses, averaged over each edge's carriers at 300 K", "program": "The DFT code and BoltzTraP2 26.3.1"}, "notes": ["A carrier's mass is the harmonic mean over directions.", "The distance to the next band is the least at one k-point, among the states within 0.1 eV of the edge.", "A density-of-states mass gives the effective density of states at 300 K, and can lie under the conductivity mass where a band isn't parabolic.", "Values are capped at 50 mₑ. A heavier mass is only rough, and the interpolation's noise can make it far too light.", "In reality an actinide's 5f bands are much changed by spin–orbit coupling and by correlation, which are left out, so the figures for any edge that is made of them are only a rough guide.", "Coordinates of k are in the reciprocal axes of the conventional cell.", "The remaining notes are on the crystal's structure and ground state.", "Where empty 5f levels set the gap, that in r²SCAN can be far narrower than a hybrid functional's, and we haven't tested it against measurement.", "With spin–orbit coupling a gap in r²SCAN is usually too narrow, so it needn't be nearer the real one than the gap without."], "caution": "Some of these results are doubtful; see the notes after them.", "structure": {"cell": {"a": 9.481, "c": 4.376}, "sites": [["Tl", "8h", 0.1939, 0.4053, 0], ["U", "2a", 0, 0, 0], ["O", "2b", 0, 0, 0.5], ["O", "8h", 0.1441, 0.8387, 0]], "relaxed_in": "r²SCAN", "starting_structure": "a guess, made by putting other elements into another crystal's structure, and relaxing or resizing it with learned potentials"}, "values": {"electron_mass_mₑ": 48, "electron_masses_by_direction_mₑ": {"in the ab plane": "over 50", "along c": 22}, "electron_density_of_states_mass_mₑ": 22, "effective_density_of_conduction_states_at_300_K_per_cm3": 2.6e+21, "conduction_bottom_at": "near k = (0, 0, 0.6)", "distance_to_the_next_conduction_band_eV": 0.41, "hole_mass_mₑ": 1.0, "hole_masses_by_direction_mₑ": {"in the ab plane": 1.1, "along c": 0.91}, "hole_density_of_states_mass_mₑ": 1.8, "effective_density_of_valence_states_at_300_K_per_cm3": 6.2e+19, "valence_top_at": "zone-boundary point k = (0.5, 0.5, 0)", "distance_to_the_next_valence_band_eV": 0.51}, "ground_state": {"method": "r²SCAN", "program": "dft", "energy_above_hull_meV_per_atom": 0, "magnetic_order": "none"}, "notes_on_the_results": {"notes": ["Electrons, whose edge lies at a point near k = (0, 0, 0.6): 120 mₑ in the ab plane and 21.8 along c, with a harmonic mean of 48.3. Their density-of-states mass, with all bands and valleys, is 21.9 mₑ. At the edge's own wavevector, the next band lies 0.53 eV higher. Among the states within 0.1 eV of the edge, that vertical distance falls to about 0.41 eV.", "HSE06 puts the conduction bottom at Γ, so the electrons' masses may differ from these."], "on_the_method": {"known_error": "We have no test on bands as narrow as its electrons', whose masses depend strongly on the functional, and whose real carriers often hop as small polarons."}}, "run_times": {"this_property": ["r²SCAN single point with band energies, 2 runs (10 atoms, 48 k-points): 16 s (bands at 1 k-point) and 17 s (bands at 50 k-points) on 4 vCPUs (Intel Xeon).", "r²SCAN single point with band energies, 4 runs (10 atoms, 48 k-points): from 5 s (bands at 187 k-points) to 14 s (bands at 320 k-points) on 16 vCPUs, summing to 38 s.", "BoltzTraP2, band interpolation and Boltzmann transport (10 atoms, 5 bands, 450 irreducible k-points): 5 s on 4 vCPUs (Intel Xeon).", "Together these used 13 vCPU-minutes."]}}